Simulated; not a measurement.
{"series": "Thermal ALD on Ti₅Si₃(0001) with Si2Cl6 and then H2", "what_changes": "the metal's precursor", "about": "These values are gathered from the members' own records, and the series may have further members that aren't given here. A pair of members is compared in the methods that have both. The methods disagree on it if two put it in opposite orders, each by more than any stated margin, and it's otherwise too close to tell if one is within that margin. Signs are counted likewise. A percentage is null where the mean size is within the margin. Agreement between methods doesn't show that they're right.", "quantities": [{"quantity": "the lowest temperature at which the precursor by itself goes on depositing its metal, or a carbide, nitride, oxide or phosphide of it, in K", "methods_and_checks": ["Our own mean-field simulations of thermal ALD on one face of the film, every 25 °C from 50 to 650 °C, with rate constants from plane-wave DFT: rev-vdW-DF2's structures and vibrations, and each functional's single points. Doses are 10 Pa of the precursor for 2 s and 100 Pa of each co-reactant for 10 s. optB88-vdW is close kin to rev-vdW-DF2, and RPBE has no dispersion, which can give a molecule a false barrier to landing. The model has only the film's own surface and buries free carbon only where a quantity says so, so it can miss the decomposition that ends a real window. It assumes that by-products never return, so that an uphill cycle can run, that a dose of Si or B limits itself, and that just one layer of a compound film can react in a cycle, and mixes freely. It also assumes that H and a co-reactant's own species don't crowd the precursor's, though in DFT's layers they do. Many windows rest on that, so a note gives rev-vdW-DF2's value with shared crowding where it differs. Each cycle has its own list of steps, whose choice can change a carbon-bearing precursor's growth hundreds of times, and decide whether there is any. A full layer can jam, since a step's products need their whole size in it, which can give a false lack of growth. Growth can be very sensitive to those sizes: making one residue 7% smaller cut one cycle's a hundredfold, and giving fragments that differ only in H their own sizes, in place of one, moved some onsets by over 200 K, in several functionals alike. Growth counts as the film's where it's near its composition, the precursor doesn't go on depositing with its residues, and no one foreign solid stays favoured, with over one atom a nm² of its foreign elements on the face, through all the doses (in unlimited growth, the precursor's) of the last cycle, or of most of the last ones where they swing. One usually is after some dose, so a real film may be impure. Growth doesn't count as self-limited where a longer dose of the precursor, or of a co-reactant with Al or Zn, was found to raise the deposit steeply, to several layers. All four functionals put every checked deposition from a halide, a carbonyl or RuO4 too far uphill, by about half of its enthalpy's mean size, so a lack of growth, or etching, may be false even where they agree. This model missed our pass mark against published processes (70% of each outcome right, and temperatures within 50 K, better than guessing their median and 75% in order). So did an earlier version, whose cases guided its changes. It ran at its own doses, on flat faces, and is fitted to no case, but wasn't built blind to any. Growth counted, self-limited or not, at any temperature that the paper tried, unless one foreign solid stayed favoured. The figures are rev-vdW-DF2's. Its new cases are too few for a pass. Of 6 processes that grew the metal, it grew it in 3, but all of those are just old cases with one more dose. In 6 that grew an oxide or a nitride, it grew no metal, but nothing else either. For 7 precursors, its temperatures of decomposition were a mean 219 K from the published ones (42% of the absolute temperature; +162 K with its sign), or 120 K (23%; +40 K) if their carbon can become graphite, against 85 K for guessing their median. Many of the published ones are only upper bounds, and one is disputed. On the old cases, which are no test of the changes, it grew the metal in 19 of the 24 that did (RPBE in 4, and rev-vdW-DF2 in 2 if every adsorbate crowds every other), and wrongly in 3 of the 11 that didn't. It was off by 78 K (16%; +58 K) in 18 lowest reported temperatures of growth, against 47 K for guessing, and by 267 K (50%; +255 K) in 8 of decomposition, or 126 K (24%; +37 K) with graphite, against 86 K. Temperatures outside 50 to 650 °C count as those ends, and without graphite 9 of the 15 precursors didn't decompose below 650 °C. Most of the processes that grew the metal burn the ligands of Ru, Rh or Ir, and none confirms the model's growth from a chloride, or of a silicide or an aluminide. The model also missed our pass mark on published processes for Co, Cu, Ni, Pt, W and four nitrides, with no silicide or aluminide among them. They were listed beforehand, but the model was then changed after runs on closely related cycles, and a few weren't calculated. In rev-vdW-DF2 it grew the metal in 13 of 15 that did (7 if every adsorbate crowds every other, and 4 in RPBE), though two of those were only a Cu precursor's own decomposition. The count stayed at 13 until more of nitrogen's steps were added, which made it 14, but that came after these results had been seen, so the gain is no test. It grew the metal in just 2 of 12 more that had been set aside as poorer tests. It grew a conducting nitride in 2 of 10 that did, and only from 450 °C. Of 28 that gave an oxide, another nitride or nothing, it wrongly grew the conductor in 11 (4 with that crowding), and nothing in 14. With O₂ or O₃ as the only co-reactant, all 12 processes of Co, Cu, Ni and W really gave oxides, but it gave the metal in 7. It was off by a mean 122 K (23% of the absolute temperature; +89 K with its sign) in 11 lowest reported temperatures of growth, most of all on the nitrides, against 79 K for guessing their median. In 11 temperatures of decomposition, many only bounds and none on Cu or Ni, it was off by 264 K (51%; +264 K), or 135 K (26%; +84 K) with graphite, against 66 K. Those figures count as 650 °C the 2 that didn't grow below that, and the 7 that didn't decompose (1 with graphite)."], "members": [{"member": "Ti(C6H6)2", "note": "No temperature can be given in rev-vdW-DF2, r²SCAN+rVV10 and optB88-vdW. With shared crowding, 523 K. Any metal from the precursor by itself grows at this compound face's rates, though it would soon cover the face, so such growth may be false. The precursor's carbon has no sink in the model's main runs, so any that stays shuts the face, and limits the growth by assumption. A lack of deposition by the precursor alone, or a window's upper end, is therefore no sign that it's stable. In the other limit, if its carbon can also become graphite with no barrier, which may be too easy, the precursor alone still stops up to 650 °C in rev-vdW-DF2. Other residues, or fragments that don't reach bare C, can still shut the face, so that is no sign of stability either. Near or below the simulated amounts of C*, DFT's layers rebuild the face or react, so their saturation is unsure, and a real face may go on reacting.", "RPBE": 398.0}, {"member": "Ti(CH3)2Cp2", "note": "No temperature can be given in rev-vdW-DF2, r²SCAN+rVV10, optB88-vdW and RPBE. The precursor's carbon has no sink in the model's main runs, so any that stays shuts the face, and limits the growth by assumption. A lack of deposition by the precursor alone, or a window's upper end, is therefore no sign that it's stable. In the other limit, if its carbon can also become graphite with no barrier, which may be too easy, the precursor alone still stops up to 650 °C in rev-vdW-DF2. Other residues, or fragments that don't reach bare C, can still shut the face, so that is no sign of stability either. Near or below the simulated amounts of C*, DFT's layers rebuild the face or react, so their saturation is unsure, and a real face may go on reacting."}, {"member": "Ti(CH3)Cl3", "note": "With shared crowding, 548 K. Any metal from the precursor by itself grows at this compound face's rates, though it would soon cover the face, so such growth may be false. The precursor's carbon has no sink in the model's main runs, so any that stays shuts the face, and limits the growth by assumption. A lack of deposition by the precursor alone, or a window's upper end, is therefore no sign that it's stable. In the other limit, if its carbon can also become graphite with no barrier, which may be too easy, the precursor alone first goes on depositing at 425 °C in rev-vdW-DF2. Only bare C atoms and chains become graphite, so any other fragments can jam the face, and delay that by over 100 K. TiCl3 leaves as fast as its vapour pressure in the model allows at 200 °C in r²SCAN+rVV10. That rate is an upper bound, and the pressure can be several powers of ten off, so any etching, onset or end of growth there is unsure. Near or below the simulated amounts of C*, DFT's layers rebuild the face or react, so their saturation is unsure, and a real face may go on reacting.", "rev-vdW-DF2": 798.0, "r²SCAN+rVV10": 773.0, "optB88-vdW": 648.0, "RPBE": 598.0}, {"member": "Ti(CH3CH(CH3)O)4", "note": "No temperature can be given in rev-vdW-DF2, r²SCAN+rVV10, optB88-vdW and RPBE. The precursor's carbon has no sink in the model's main runs, so any that stays shuts the face, and limits the growth by assumption. A lack of deposition by the precursor alone, or a window's upper end, is therefore no sign that it's stable. In the other limit, if its carbon can also become graphite with no barrier, which may be too easy, the precursor alone still stops up to 650 °C in rev-vdW-DF2. Other residues, or fragments that don't reach bare C, can still shut the face, so that is no sign of stability either."}, {"member": "Ti(N(CH3)2)2Cl2", "note": "With shared crowding, 598 K. Any metal from the precursor by itself grows at this compound face's rates, though it would soon cover the face, so such growth may be false. The precursor's carbon has no sink in the model's main runs, so any that stays shuts the face, and limits the growth by assumption. A lack of deposition by the precursor alone, or a window's upper end, is therefore no sign that it's stable. In the other limit, if its carbon can also become graphite with no barrier, which may be too easy, the precursor alone first goes on depositing at 300 °C in rev-vdW-DF2. Only bare C atoms and chains become graphite, so any other fragments can jam the face, and delay that by over 100 K.", "rev-vdW-DF2": 573.0, "r²SCAN+rVV10": 623.0, "optB88-vdW": 598.0, "RPBE": 673.0}, {"member": "Ti(N(CH3)2)4", "note": "No temperature can be given in rev-vdW-DF2, r²SCAN+rVV10, optB88-vdW and RPBE. The precursor's carbon has no sink in the model's main runs, so any that stays shuts the face, and limits the growth by assumption. A lack of deposition by the precursor alone, or a window's upper end, is therefore no sign that it's stable. In the other limit, if its carbon can also become graphite with no barrier, which may be too easy, the precursor alone still stops up to 650 °C in rev-vdW-DF2. Other residues, or fragments that don't reach bare C, can still shut the face, so that is no sign of stability either."}, {"member": "TiCl4", "note": "None up to 923 K in rev-vdW-DF2, r²SCAN+rVV10, optB88-vdW and RPBE."}, {"member": "TiCpCl3", "note": "No temperature can be given in rev-vdW-DF2, r²SCAN+rVV10, optB88-vdW and RPBE. The precursor's carbon has no sink in the model's main runs, so any that stays shuts the face, and limits the growth by assumption. A lack of deposition by the precursor alone, or a window's upper end, is therefore no sign that it's stable. In the other limit, if its carbon can also become graphite with no barrier, which may be too easy, the precursor alone still stops up to 650 °C in rev-vdW-DF2. Other residues, or fragments that don't reach bare C, can still shut the face, so that is no sign of stability either."}, {"member": "TiF4", "note": "None up to 923 K in rev-vdW-DF2, r²SCAN+rVV10, optB88-vdW and RPBE. TiF3 leaves as fast as its vapour pressure in the model allows at 375 to 400 °C in r²SCAN+rVV10; 325 to 350 °C in optB88-vdW. That rate is an upper bound, and the pressure can be several powers of ten off, so any etching, onset or end of growth there is unsure."}, {"member": "TiI4", "note": "None up to 923 K in rev-vdW-DF2, r²SCAN+rVV10, optB88-vdW and RPBE."}], "agreement": {"margin": 25.0, "all methods but RPBE": {"on_each_member's_sign": {"agree": 2, "disagree": 0}, "on_each_pair's_order": {"agree": 1, "disagree": 0}}, "all methods": {"on_each_member's_sign": {"agree": 2, "disagree": 0}, "on_each_pair's_order": {"agree": 0, "disagree": 1}}, "r²SCAN+rVV10 against rev-vdW-DF2": {"on_each_member's_sign": {"agree": 2, "disagree": 0}, "on_each_pair's_order": {"agree": 1, "disagree": 0}, "mean_difference": 12.5, "mean_absolute_difference_as_percent_of_the_mean_size": 5.5, "mean_absolute_difference_in_changes_between_members_as_percent_of_their_mean_size": 33.3}, "optB88-vdW against rev-vdW-DF2": {"on_each_member's_sign": {"agree": 2, "disagree": 0}, "on_each_pair's_order": {"agree": 1, "disagree": 0}, "mean_difference": -62.5, "mean_absolute_difference_as_percent_of_the_mean_size": 12.8, "mean_absolute_difference_in_changes_between_members_as_percent_of_their_mean_size": 77.8}, "RPBE against rev-vdW-DF2": {"on_each_member's_sign": {"agree": 2, "disagree": 0}, "on_each_pair's_order": {"agree": 0, "disagree": 1}, "mean_difference": -50.0, "mean_absolute_difference_as_percent_of_the_mean_size": 21.9, "mean_absolute_difference_in_changes_between_members_as_percent_of_their_mean_size": 133.3}}}, {"quantity": "the lowest temperature at which one dose of the precursor by itself leaves a C atom a nm² in broken ligands, in K", "methods_and_checks": ["Our own mean-field simulations of thermal ALD on one face of the film, every 25 °C from 50 to 650 °C, with rate constants from plane-wave DFT: rev-vdW-DF2's structures and vibrations, and each functional's single points. Doses are 10 Pa of the precursor for 2 s and 100 Pa of each co-reactant for 10 s. optB88-vdW is close kin to rev-vdW-DF2, and RPBE has no dispersion, which can give a molecule a false barrier to landing. The model has only the film's own surface and buries free carbon only where a quantity says so, so it can miss the decomposition that ends a real window. It assumes that by-products never return, so that an uphill cycle can run, that a dose of Si or B limits itself, and that just one layer of a compound film can react in a cycle, and mixes freely. It also assumes that H and a co-reactant's own species don't crowd the precursor's, though in DFT's layers they do. Many windows rest on that, so a note gives rev-vdW-DF2's value with shared crowding where it differs. Each cycle has its own list of steps, whose choice can change a carbon-bearing precursor's growth hundreds of times, and decide whether there is any. A full layer can jam, since a step's products need their whole size in it, which can give a false lack of growth. Growth can be very sensitive to those sizes: making one residue 7% smaller cut one cycle's a hundredfold, and giving fragments that differ only in H their own sizes, in place of one, moved some onsets by over 200 K, in several functionals alike. Growth counts as the film's where it's near its composition, the precursor doesn't go on depositing with its residues, and no one foreign solid stays favoured, with over one atom a nm² of its foreign elements on the face, through all the doses (in unlimited growth, the precursor's) of the last cycle, or of most of the last ones where they swing. One usually is after some dose, so a real film may be impure. Growth doesn't count as self-limited where a longer dose of the precursor, or of a co-reactant with Al or Zn, was found to raise the deposit steeply, to several layers. All four functionals put every checked deposition from a halide, a carbonyl or RuO4 too far uphill, by about half of its enthalpy's mean size, so a lack of growth, or etching, may be false even where they agree. This model missed our pass mark against published processes (70% of each outcome right, and temperatures within 50 K, better than guessing their median and 75% in order). So did an earlier version, whose cases guided its changes. It ran at its own doses, on flat faces, and is fitted to no case, but wasn't built blind to any. Growth counted, self-limited or not, at any temperature that the paper tried, unless one foreign solid stayed favoured. The figures are rev-vdW-DF2's. Its new cases are too few for a pass. Of 6 processes that grew the metal, it grew it in 3, but all of those are just old cases with one more dose. In 6 that grew an oxide or a nitride, it grew no metal, but nothing else either. For 7 precursors, its temperatures of decomposition were a mean 219 K from the published ones (42% of the absolute temperature; +162 K with its sign), or 120 K (23%; +40 K) if their carbon can become graphite, against 85 K for guessing their median. Many of the published ones are only upper bounds, and one is disputed. On the old cases, which are no test of the changes, it grew the metal in 19 of the 24 that did (RPBE in 4, and rev-vdW-DF2 in 2 if every adsorbate crowds every other), and wrongly in 3 of the 11 that didn't. It was off by 78 K (16%; +58 K) in 18 lowest reported temperatures of growth, against 47 K for guessing, and by 267 K (50%; +255 K) in 8 of decomposition, or 126 K (24%; +37 K) with graphite, against 86 K. Temperatures outside 50 to 650 °C count as those ends, and without graphite 9 of the 15 precursors didn't decompose below 650 °C. Most of the processes that grew the metal burn the ligands of Ru, Rh or Ir, and none confirms the model's growth from a chloride, or of a silicide or an aluminide. The model also missed our pass mark on published processes for Co, Cu, Ni, Pt, W and four nitrides, with no silicide or aluminide among them. They were listed beforehand, but the model was then changed after runs on closely related cycles, and a few weren't calculated. In rev-vdW-DF2 it grew the metal in 13 of 15 that did (7 if every adsorbate crowds every other, and 4 in RPBE), though two of those were only a Cu precursor's own decomposition. The count stayed at 13 until more of nitrogen's steps were added, which made it 14, but that came after these results had been seen, so the gain is no test. It grew the metal in just 2 of 12 more that had been set aside as poorer tests. It grew a conducting nitride in 2 of 10 that did, and only from 450 °C. Of 28 that gave an oxide, another nitride or nothing, it wrongly grew the conductor in 11 (4 with that crowding), and nothing in 14. With O₂ or O₃ as the only co-reactant, all 12 processes of Co, Cu, Ni and W really gave oxides, but it gave the metal in 7. It was off by a mean 122 K (23% of the absolute temperature; +89 K with its sign) in 11 lowest reported temperatures of growth, most of all on the nitrides, against 79 K for guessing their median. In 11 temperatures of decomposition, many only bounds and none on Cu or Ni, it was off by 264 K (51%; +264 K), or 135 K (26%; +84 K) with graphite, against 66 K. Those figures count as 650 °C the 2 that didn't grow below that, and the 7 that didn't decompose (1 with graphite)."], "members": [{"member": "Ti(C6H6)2", "note": "Perhaps lower in rev-vdW-DF2, r²SCAN+rVV10, optB88-vdW and RPBE. Any metal from the precursor by itself grows at this compound face's rates, though it would soon cover the face, so such growth may be false. The precursor's carbon has no sink in the model's main runs, so any that stays shuts the face, and limits the growth by assumption. A lack of deposition by the precursor alone, or a window's upper end, is therefore no sign that it's stable. In the other limit, if its carbon can also become graphite with no barrier, which may be too easy, the precursor alone still stops up to 650 °C in rev-vdW-DF2. Other residues, or fragments that don't reach bare C, can still shut the face, so that is no sign of stability either. Near or below the simulated amounts of C*, DFT's layers rebuild the face or react, so their saturation is unsure, and a real face may go on reacting.", "rev-vdW-DF2": 323.0, "r²SCAN+rVV10": 323.0, "optB88-vdW": 323.0, "RPBE": 323.0}, {"member": "Ti(CH3)2Cp2", "note": "None up to 923 K in RPBE. Perhaps lower in rev-vdW-DF2, r²SCAN+rVV10 and optB88-vdW. With shared crowding, 348 K. The precursor's carbon has no sink in the model's main runs, so any that stays shuts the face, and limits the growth by assumption. A lack of deposition by the precursor alone, or a window's upper end, is therefore no sign that it's stable. In the other limit, if its carbon can also become graphite with no barrier, which may be too easy, the precursor alone still stops up to 650 °C in rev-vdW-DF2. Other residues, or fragments that don't reach bare C, can still shut the face, so that is no sign of stability either. Near or below the simulated amounts of C*, DFT's layers rebuild the face or react, so their saturation is unsure, and a real face may go on reacting.", "rev-vdW-DF2": 323.0, "r²SCAN+rVV10": 323.0, "optB88-vdW": 323.0}, {"member": "Ti(CH3)Cl3", "note": "Perhaps lower in rev-vdW-DF2, r²SCAN+rVV10, optB88-vdW and RPBE. Any metal from the precursor by itself grows at this compound face's rates, though it would soon cover the face, so such growth may be false. The precursor's carbon has no sink in the model's main runs, so any that stays shuts the face, and limits the growth by assumption. A lack of deposition by the precursor alone, or a window's upper end, is therefore no sign that it's stable. In the other limit, if its carbon can also become graphite with no barrier, which may be too easy, the precursor alone first goes on depositing at 425 °C in rev-vdW-DF2. Only bare C atoms and chains become graphite, so any other fragments can jam the face, and delay that by over 100 K. TiCl3 leaves as fast as its vapour pressure in the model allows at 200 °C in r²SCAN+rVV10. That rate is an upper bound, and the pressure can be several powers of ten off, so any etching, onset or end of growth there is unsure. Near or below the simulated amounts of C*, DFT's layers rebuild the face or react, so their saturation is unsure, and a real face may go on reacting.", "rev-vdW-DF2": 323.0, "r²SCAN+rVV10": 323.0, "optB88-vdW": 323.0, "RPBE": 323.0}, {"member": "Ti(CH3CH(CH3)O)4", "note": "None up to 923 K in RPBE. Perhaps lower in rev-vdW-DF2, r²SCAN+rVV10 and optB88-vdW. The precursor's carbon has no sink in the model's main runs, so any that stays shuts the face, and limits the growth by assumption. A lack of deposition by the precursor alone, or a window's upper end, is therefore no sign that it's stable. In the other limit, if its carbon can also become graphite with no barrier, which may be too easy, the precursor alone still stops up to 650 °C in rev-vdW-DF2. Other residues, or fragments that don't reach bare C, can still shut the face, so that is no sign of stability either.", "rev-vdW-DF2": 323.0, "r²SCAN+rVV10": 323.0, "optB88-vdW": 323.0}, {"member": "Ti(N(CH3)2)2Cl2", "note": "Perhaps lower in rev-vdW-DF2, r²SCAN+rVV10, optB88-vdW and RPBE. Any metal from the precursor by itself grows at this compound face's rates, though it would soon cover the face, so such growth may be false. The precursor's carbon has no sink in the model's main runs, so any that stays shuts the face, and limits the growth by assumption. A lack of deposition by the precursor alone, or a window's upper end, is therefore no sign that it's stable. In the other limit, if its carbon can also become graphite with no barrier, which may be too easy, the precursor alone first goes on depositing at 300 °C in rev-vdW-DF2. Only bare C atoms and chains become graphite, so any other fragments can jam the face, and delay that by over 100 K.", "rev-vdW-DF2": 323.0, "r²SCAN+rVV10": 323.0, "optB88-vdW": 323.0, "RPBE": 323.0}, {"member": "Ti(N(CH3)2)4", "note": "None up to 923 K in RPBE. Perhaps lower in rev-vdW-DF2, r²SCAN+rVV10 and optB88-vdW. The precursor's carbon has no sink in the model's main runs, so any that stays shuts the face, and limits the growth by assumption. A lack of deposition by the precursor alone, or a window's upper end, is therefore no sign that it's stable. In the other limit, if its carbon can also become graphite with no barrier, which may be too easy, the precursor alone still stops up to 650 °C in rev-vdW-DF2. Other residues, or fragments that don't reach bare C, can still shut the face, so that is no sign of stability either.", "rev-vdW-DF2": 323.0, "r²SCAN+rVV10": 323.0, "optB88-vdW": 323.0}, {"member": "TiCpCl3", "note": "Perhaps lower in rev-vdW-DF2, r²SCAN+rVV10, optB88-vdW and RPBE. The precursor's carbon has no sink in the model's main runs, so any that stays shuts the face, and limits the growth by assumption. A lack of deposition by the precursor alone, or a window's upper end, is therefore no sign that it's stable. In the other limit, if its carbon can also become graphite with no barrier, which may be too easy, the precursor alone still stops up to 650 °C in rev-vdW-DF2. Other residues, or fragments that don't reach bare C, can still shut the face, so that is no sign of stability either.", "rev-vdW-DF2": 323.0, "r²SCAN+rVV10": 323.0, "optB88-vdW": 323.0, "RPBE": 323.0}], "agreement": {"margin": 25.0, "all methods but RPBE": {"on_each_member's_sign": {"agree": 7, "disagree": 0}, "on_each_pair's_order": {"agree": 0, "disagree": 0, "too_close_to_tell": 21}}, "all methods": {"on_each_member's_sign": {"agree": 7, "disagree": 0}, "on_each_pair's_order": {"agree": 0, "disagree": 0, "too_close_to_tell": 21}}, "r²SCAN+rVV10 against rev-vdW-DF2": {"on_each_member's_sign": {"agree": 7, "disagree": 0}, "on_each_pair's_order": {"agree": 0, "disagree": 0, "too_close_to_tell": 21}, "mean_difference": 0.0, "mean_absolute_difference_as_percent_of_the_mean_size": 0.0, "mean_absolute_difference_in_changes_between_members_as_percent_of_their_mean_size": null}, "optB88-vdW against rev-vdW-DF2": {"on_each_member's_sign": {"agree": 7, "disagree": 0}, "on_each_pair's_order": {"agree": 0, "disagree": 0, "too_close_to_tell": 21}, "mean_difference": 0.0, "mean_absolute_difference_as_percent_of_the_mean_size": 0.0, "mean_absolute_difference_in_changes_between_members_as_percent_of_their_mean_size": null}, "RPBE against rev-vdW-DF2": {"on_each_member's_sign": {"agree": 4, "disagree": 0}, "on_each_pair's_order": {"agree": 0, "disagree": 0, "too_close_to_tell": 6}, "mean_difference": 0.0, "mean_absolute_difference_as_percent_of_the_mean_size": 0.0, "mean_absolute_difference_in_changes_between_members_as_percent_of_their_mean_size": null}}}, {"quantity": "the lowest temperature at which the precursor by itself goes on depositing if its carbon can also become graphite with no barrier, in K", "methods_and_checks": ["Our own mean-field simulations of thermal ALD on one face of the film, every 25 °C from 50 to 650 °C, with rate constants from plane-wave DFT: rev-vdW-DF2's structures and vibrations, and each functional's single points. Doses are 10 Pa of the precursor for 2 s and 100 Pa of each co-reactant for 10 s. optB88-vdW is close kin to rev-vdW-DF2, and RPBE has no dispersion, which can give a molecule a false barrier to landing. The model has only the film's own surface and buries free carbon only where a quantity says so, so it can miss the decomposition that ends a real window. It assumes that by-products never return, so that an uphill cycle can run, that a dose of Si or B limits itself, and that just one layer of a compound film can react in a cycle, and mixes freely. It also assumes that H and a co-reactant's own species don't crowd the precursor's, though in DFT's layers they do. Many windows rest on that, so a note gives rev-vdW-DF2's value with shared crowding where it differs. Each cycle has its own list of steps, whose choice can change a carbon-bearing precursor's growth hundreds of times, and decide whether there is any. A full layer can jam, since a step's products need their whole size in it, which can give a false lack of growth. Growth can be very sensitive to those sizes: making one residue 7% smaller cut one cycle's a hundredfold, and giving fragments that differ only in H their own sizes, in place of one, moved some onsets by over 200 K, in several functionals alike. Growth counts as the film's where it's near its composition, the precursor doesn't go on depositing with its residues, and no one foreign solid stays favoured, with over one atom a nm² of its foreign elements on the face, through all the doses (in unlimited growth, the precursor's) of the last cycle, or of most of the last ones where they swing. One usually is after some dose, so a real film may be impure. Growth doesn't count as self-limited where a longer dose of the precursor, or of a co-reactant with Al or Zn, was found to raise the deposit steeply, to several layers. All four functionals put every checked deposition from a halide, a carbonyl or RuO4 too far uphill, by about half of its enthalpy's mean size, so a lack of growth, or etching, may be false even where they agree. This model missed our pass mark against published processes (70% of each outcome right, and temperatures within 50 K, better than guessing their median and 75% in order). So did an earlier version, whose cases guided its changes. It ran at its own doses, on flat faces, and is fitted to no case, but wasn't built blind to any. Growth counted, self-limited or not, at any temperature that the paper tried, unless one foreign solid stayed favoured. The figures are rev-vdW-DF2's. Its new cases are too few for a pass. Of 6 processes that grew the metal, it grew it in 3, but all of those are just old cases with one more dose. In 6 that grew an oxide or a nitride, it grew no metal, but nothing else either. For 7 precursors, its temperatures of decomposition were a mean 219 K from the published ones (42% of the absolute temperature; +162 K with its sign), or 120 K (23%; +40 K) if their carbon can become graphite, against 85 K for guessing their median. Many of the published ones are only upper bounds, and one is disputed. On the old cases, which are no test of the changes, it grew the metal in 19 of the 24 that did (RPBE in 4, and rev-vdW-DF2 in 2 if every adsorbate crowds every other), and wrongly in 3 of the 11 that didn't. It was off by 78 K (16%; +58 K) in 18 lowest reported temperatures of growth, against 47 K for guessing, and by 267 K (50%; +255 K) in 8 of decomposition, or 126 K (24%; +37 K) with graphite, against 86 K. Temperatures outside 50 to 650 °C count as those ends, and without graphite 9 of the 15 precursors didn't decompose below 650 °C. Most of the processes that grew the metal burn the ligands of Ru, Rh or Ir, and none confirms the model's growth from a chloride, or of a silicide or an aluminide. The model also missed our pass mark on published processes for Co, Cu, Ni, Pt, W and four nitrides, with no silicide or aluminide among them. They were listed beforehand, but the model was then changed after runs on closely related cycles, and a few weren't calculated. In rev-vdW-DF2 it grew the metal in 13 of 15 that did (7 if every adsorbate crowds every other, and 4 in RPBE), though two of those were only a Cu precursor's own decomposition. The count stayed at 13 until more of nitrogen's steps were added, which made it 14, but that came after these results had been seen, so the gain is no test. It grew the metal in just 2 of 12 more that had been set aside as poorer tests. It grew a conducting nitride in 2 of 10 that did, and only from 450 °C. Of 28 that gave an oxide, another nitride or nothing, it wrongly grew the conductor in 11 (4 with that crowding), and nothing in 14. With O₂ or O₃ as the only co-reactant, all 12 processes of Co, Cu, Ni and W really gave oxides, but it gave the metal in 7. It was off by a mean 122 K (23% of the absolute temperature; +89 K with its sign) in 11 lowest reported temperatures of growth, most of all on the nitrides, against 79 K for guessing their median. In 11 temperatures of decomposition, many only bounds and none on Cu or Ni, it was off by 264 K (51%; +264 K), or 135 K (26%; +84 K) with graphite, against 66 K. Those figures count as 650 °C the 2 that didn't grow below that, and the 7 that didn't decompose (1 with graphite)."], "members": [{"member": "Ti(C6H6)2", "note": "No temperature can be given in rev-vdW-DF2, r²SCAN+rVV10 and optB88-vdW. With shared crowding, 523 K. Any metal from the precursor by itself grows at this compound face's rates, though it would soon cover the face, so such growth may be false. The precursor's carbon has no sink in the model's main runs, so any that stays shuts the face, and limits the growth by assumption. A lack of deposition by the precursor alone, or a window's upper end, is therefore no sign that it's stable. In the other limit, if its carbon can also become graphite with no barrier, which may be too easy, the precursor alone still stops up to 650 °C in rev-vdW-DF2. Other residues, or fragments that don't reach bare C, can still shut the face, so that is no sign of stability either. Near or below the simulated amounts of C*, DFT's layers rebuild the face or react, so their saturation is unsure, and a real face may go on reacting.", "RPBE": 398.0}, {"member": "Ti(CH3)2Cp2", "note": "No temperature can be given in rev-vdW-DF2, r²SCAN+rVV10, optB88-vdW and RPBE. The precursor's carbon has no sink in the model's main runs, so any that stays shuts the face, and limits the growth by assumption. A lack of deposition by the precursor alone, or a window's upper end, is therefore no sign that it's stable. In the other limit, if its carbon can also become graphite with no barrier, which may be too easy, the precursor alone still stops up to 650 °C in rev-vdW-DF2. Other residues, or fragments that don't reach bare C, can still shut the face, so that is no sign of stability either. Near or below the simulated amounts of C*, DFT's layers rebuild the face or react, so their saturation is unsure, and a real face may go on reacting."}, {"member": "Ti(CH3)Cl3", "note": "With shared crowding, 548 K. Any metal from the precursor by itself grows at this compound face's rates, though it would soon cover the face, so such growth may be false. The precursor's carbon has no sink in the model's main runs, so any that stays shuts the face, and limits the growth by assumption. A lack of deposition by the precursor alone, or a window's upper end, is therefore no sign that it's stable. In the other limit, if its carbon can also become graphite with no barrier, which may be too easy, the precursor alone first goes on depositing at 425 °C in rev-vdW-DF2. Only bare C atoms and chains become graphite, so any other fragments can jam the face, and delay that by over 100 K. TiCl3 leaves as fast as its vapour pressure in the model allows at 200 °C in r²SCAN+rVV10. That rate is an upper bound, and the pressure can be several powers of ten off, so any etching, onset or end of growth there is unsure. Near or below the simulated amounts of C*, DFT's layers rebuild the face or react, so their saturation is unsure, and a real face may go on reacting.", "rev-vdW-DF2": 698.0, "r²SCAN+rVV10": 723.0, "optB88-vdW": 648.0, "RPBE": 598.0}, {"member": "Ti(CH3CH(CH3)O)4", "note": "No temperature can be given in rev-vdW-DF2, r²SCAN+rVV10, optB88-vdW and RPBE. The precursor's carbon has no sink in the model's main runs, so any that stays shuts the face, and limits the growth by assumption. A lack of deposition by the precursor alone, or a window's upper end, is therefore no sign that it's stable. In the other limit, if its carbon can also become graphite with no barrier, which may be too easy, the precursor alone still stops up to 650 °C in rev-vdW-DF2. Other residues, or fragments that don't reach bare C, can still shut the face, so that is no sign of stability either."}, {"member": "Ti(N(CH3)2)2Cl2", "note": "With shared crowding, 598 K. Any metal from the precursor by itself grows at this compound face's rates, though it would soon cover the face, so such growth may be false. The precursor's carbon has no sink in the model's main runs, so any that stays shuts the face, and limits the growth by assumption. A lack of deposition by the precursor alone, or a window's upper end, is therefore no sign that it's stable. In the other limit, if its carbon can also become graphite with no barrier, which may be too easy, the precursor alone first goes on depositing at 300 °C in rev-vdW-DF2. Only bare C atoms and chains become graphite, so any other fragments can jam the face, and delay that by over 100 K.", "rev-vdW-DF2": 573.0, "r²SCAN+rVV10": 623.0, "optB88-vdW": 598.0, "RPBE": 673.0}, {"member": "Ti(N(CH3)2)4", "note": "No temperature can be given in rev-vdW-DF2, r²SCAN+rVV10, optB88-vdW and RPBE. The precursor's carbon has no sink in the model's main runs, so any that stays shuts the face, and limits the growth by assumption. A lack of deposition by the precursor alone, or a window's upper end, is therefore no sign that it's stable. In the other limit, if its carbon can also become graphite with no barrier, which may be too easy, the precursor alone still stops up to 650 °C in rev-vdW-DF2. Other residues, or fragments that don't reach bare C, can still shut the face, so that is no sign of stability either."}, {"member": "TiCpCl3", "note": "No temperature can be given in rev-vdW-DF2, r²SCAN+rVV10, optB88-vdW and RPBE. The precursor's carbon has no sink in the model's main runs, so any that stays shuts the face, and limits the growth by assumption. A lack of deposition by the precursor alone, or a window's upper end, is therefore no sign that it's stable. In the other limit, if its carbon can also become graphite with no barrier, which may be too easy, the precursor alone still stops up to 650 °C in rev-vdW-DF2. Other residues, or fragments that don't reach bare C, can still shut the face, so that is no sign of stability either."}], "agreement": {"margin": 25.0, "all methods but RPBE": {"on_each_member's_sign": {"agree": 2, "disagree": 0}, "on_each_pair's_order": {"agree": 1, "disagree": 0}}, "all methods": {"on_each_member's_sign": {"agree": 2, "disagree": 0}, "on_each_pair's_order": {"agree": 0, "disagree": 1}}, "r²SCAN+rVV10 against rev-vdW-DF2": {"on_each_member's_sign": {"agree": 2, "disagree": 0}, "on_each_pair's_order": {"agree": 1, "disagree": 0}, "mean_difference": 37.5, "mean_absolute_difference_as_percent_of_the_mean_size": 5.9, "mean_absolute_difference_in_changes_between_members_as_percent_of_their_mean_size": 20.0}, "optB88-vdW against rev-vdW-DF2": {"on_each_member's_sign": {"agree": 2, "disagree": 0}, "on_each_pair's_order": {"agree": 1, "disagree": 0}, "mean_difference": -12.5, "mean_absolute_difference_as_percent_of_the_mean_size": 5.9, "mean_absolute_difference_in_changes_between_members_as_percent_of_their_mean_size": 60.0}, "RPBE against rev-vdW-DF2": {"on_each_member's_sign": {"agree": 2, "disagree": 0}, "on_each_pair's_order": {"agree": 0, "disagree": 1}, "mean_difference": 0.0, "mean_absolute_difference_as_percent_of_the_mean_size": 15.7, "mean_absolute_difference_in_changes_between_members_as_percent_of_their_mean_size": 160.0}}}, {"quantity": "the width of the film's window of self-limited growth up to 400 °C, in K (25 for each temperature in it)", "methods_and_checks": ["Our own mean-field simulations of thermal ALD on one face of the film, every 25 °C from 50 to 650 °C, with rate constants from plane-wave DFT: rev-vdW-DF2's structures and vibrations, and each functional's single points. Doses are 10 Pa of the precursor for 2 s and 100 Pa of each co-reactant for 10 s. optB88-vdW is close kin to rev-vdW-DF2, and RPBE has no dispersion, which can give a molecule a false barrier to landing. The model has only the film's own surface and buries free carbon only where a quantity says so, so it can miss the decomposition that ends a real window. It assumes that by-products never return, so that an uphill cycle can run, that a dose of Si or B limits itself, and that just one layer of a compound film can react in a cycle, and mixes freely. It also assumes that H and a co-reactant's own species don't crowd the precursor's, though in DFT's layers they do. Many windows rest on that, so a note gives rev-vdW-DF2's value with shared crowding where it differs. Each cycle has its own list of steps, whose choice can change a carbon-bearing precursor's growth hundreds of times, and decide whether there is any. A full layer can jam, since a step's products need their whole size in it, which can give a false lack of growth. Growth can be very sensitive to those sizes: making one residue 7% smaller cut one cycle's a hundredfold, and giving fragments that differ only in H their own sizes, in place of one, moved some onsets by over 200 K, in several functionals alike. Growth counts as the film's where it's near its composition, the precursor doesn't go on depositing with its residues, and no one foreign solid stays favoured, with over one atom a nm² of its foreign elements on the face, through all the doses (in unlimited growth, the precursor's) of the last cycle, or of most of the last ones where they swing. One usually is after some dose, so a real film may be impure. Growth doesn't count as self-limited where a longer dose of the precursor, or of a co-reactant with Al or Zn, was found to raise the deposit steeply, to several layers. All four functionals put every checked deposition from a halide, a carbonyl or RuO4 too far uphill, by about half of its enthalpy's mean size, so a lack of growth, or etching, may be false even where they agree. This model missed our pass mark against published processes (70% of each outcome right, and temperatures within 50 K, better than guessing their median and 75% in order). So did an earlier version, whose cases guided its changes. It ran at its own doses, on flat faces, and is fitted to no case, but wasn't built blind to any. Growth counted, self-limited or not, at any temperature that the paper tried, unless one foreign solid stayed favoured. The figures are rev-vdW-DF2's. Its new cases are too few for a pass. Of 6 processes that grew the metal, it grew it in 3, but all of those are just old cases with one more dose. In 6 that grew an oxide or a nitride, it grew no metal, but nothing else either. For 7 precursors, its temperatures of decomposition were a mean 219 K from the published ones (42% of the absolute temperature; +162 K with its sign), or 120 K (23%; +40 K) if their carbon can become graphite, against 85 K for guessing their median. Many of the published ones are only upper bounds, and one is disputed. On the old cases, which are no test of the changes, it grew the metal in 19 of the 24 that did (RPBE in 4, and rev-vdW-DF2 in 2 if every adsorbate crowds every other), and wrongly in 3 of the 11 that didn't. It was off by 78 K (16%; +58 K) in 18 lowest reported temperatures of growth, against 47 K for guessing, and by 267 K (50%; +255 K) in 8 of decomposition, or 126 K (24%; +37 K) with graphite, against 86 K. Temperatures outside 50 to 650 °C count as those ends, and without graphite 9 of the 15 precursors didn't decompose below 650 °C. Most of the processes that grew the metal burn the ligands of Ru, Rh or Ir, and none confirms the model's growth from a chloride, or of a silicide or an aluminide. The model also missed our pass mark on published processes for Co, Cu, Ni, Pt, W and four nitrides, with no silicide or aluminide among them. They were listed beforehand, but the model was then changed after runs on closely related cycles, and a few weren't calculated. In rev-vdW-DF2 it grew the metal in 13 of 15 that did (7 if every adsorbate crowds every other, and 4 in RPBE), though two of those were only a Cu precursor's own decomposition. The count stayed at 13 until more of nitrogen's steps were added, which made it 14, but that came after these results had been seen, so the gain is no test. It grew the metal in just 2 of 12 more that had been set aside as poorer tests. It grew a conducting nitride in 2 of 10 that did, and only from 450 °C. Of 28 that gave an oxide, another nitride or nothing, it wrongly grew the conductor in 11 (4 with that crowding), and nothing in 14. With O₂ or O₃ as the only co-reactant, all 12 processes of Co, Cu, Ni and W really gave oxides, but it gave the metal in 7. It was off by a mean 122 K (23% of the absolute temperature; +89 K with its sign) in 11 lowest reported temperatures of growth, most of all on the nitrides, against 79 K for guessing their median. In 11 temperatures of decomposition, many only bounds and none on Cu or Ni, it was off by 264 K (51%; +264 K), or 135 K (26%; +84 K) with graphite, against 66 K. Those figures count as 650 °C the 2 that didn't grow below that, and the 7 that didn't decompose (1 with graphite)."], "members": [{"member": "Ti(C6H6)2", "note": "Any metal from the precursor by itself grows at this compound face's rates, though it would soon cover the face, so such growth may be false. The precursor's carbon has no sink in the model's main runs, so any that stays shuts the face, and limits the growth by assumption. A lack of deposition by the precursor alone, or a window's upper end, is therefore no sign that it's stable. In the other limit, if its carbon can also become graphite with no barrier, which may be too easy, the precursor alone still stops up to 650 °C in rev-vdW-DF2. Other residues, or fragments that don't reach bare C, can still shut the face, so that is no sign of stability either. Growth counts as self-limited at 200 to 225 °C in RPBE, though it's unlimited at a lower temperature. Only thresholds tell the two apart, so it may still rise in step with the dose. In rev-vdW-DF2 at 350 to 400 °C a dose converts or removes nearly all of the main solid in the one layer within reach, so with a deeper reach it might go on. Near or below the simulated amounts of C*, DFT's layers rebuild the face or react, so their saturation is unsure, and a real face may go on reacting.", "rev-vdW-DF2": 0.0, "r²SCAN+rVV10": 0.0, "optB88-vdW": 0.0, "RPBE": 0.0}, {"member": "Ti(CH3)2Cp2", "note": "The precursor's carbon has no sink in the model's main runs, so any that stays shuts the face, and limits the growth by assumption. A lack of deposition by the precursor alone, or a window's upper end, is therefore no sign that it's stable. In the other limit, if its carbon can also become graphite with no barrier, which may be too easy, the precursor alone still stops up to 650 °C in rev-vdW-DF2. Other residues, or fragments that don't reach bare C, can still shut the face, so that is no sign of stability either. In rev-vdW-DF2 at 350 to 400 °C a dose converts or removes nearly all of the main solid in the one layer within reach, so with a deeper reach it might go on. Near or below the simulated amounts of C*, DFT's layers rebuild the face or react, so their saturation is unsure, and a real face may go on reacting.", "rev-vdW-DF2": 0.0, "r²SCAN+rVV10": 0.0, "optB88-vdW": 0.0, "RPBE": 0.0}, {"member": "Ti(CH3)Cl3", "note": "Any metal from the precursor by itself grows at this compound face's rates, though it would soon cover the face, so such growth may be false. The precursor's carbon has no sink in the model's main runs, so any that stays shuts the face, and limits the growth by assumption. A lack of deposition by the precursor alone, or a window's upper end, is therefore no sign that it's stable. In the other limit, if its carbon can also become graphite with no barrier, which may be too easy, the precursor alone first goes on depositing at 425 °C in rev-vdW-DF2. Only bare C atoms and chains become graphite, so any other fragments can jam the face, and delay that by over 100 K. TiCl3 leaves as fast as its vapour pressure in the model allows at 200 °C in r²SCAN+rVV10. That rate is an upper bound, and the pressure can be several powers of ten off, so any etching, onset or end of growth there is unsure. Up to 400 °C the film is etched as TiCl3 in only some functionals (375 to 400 °C in rev-vdW-DF2; 375 to 400 °C in optB88-vdW), so that may be their error. Up to 400 °C the film is etched as TiCl4 in only some functionals (350 °C in optB88-vdW), so that may be their error. Near or below the simulated amounts of C*, DFT's layers rebuild the face or react, so their saturation is unsure, and a real face may go on reacting.", "rev-vdW-DF2": 0.0, "r²SCAN+rVV10": 0.0, "optB88-vdW": 0.0, "RPBE": 0.0}, {"member": "Ti(CH3CH(CH3)O)4", "note": "The precursor's carbon has no sink in the model's main runs, so any that stays shuts the face, and limits the growth by assumption. A lack of deposition by the precursor alone, or a window's upper end, is therefore no sign that it's stable. In the other limit, if its carbon can also become graphite with no barrier, which may be too easy, the precursor alone still stops up to 650 °C in rev-vdW-DF2. Other residues, or fragments that don't reach bare C, can still shut the face, so that is no sign of stability either. In rev-vdW-DF2 at 350 to 400 °C a dose converts or removes nearly all of the main solid in the one layer within reach, so with a deeper reach it might go on.", "rev-vdW-DF2": 0.0, "r²SCAN+rVV10": 0.0, "optB88-vdW": 0.0, "RPBE": 0.0}, {"member": "Ti(N(CH3)2)2Cl2", "note": "With shared crowding, 25 K. Any metal from the precursor by itself grows at this compound face's rates, though it would soon cover the face, so such growth may be false. The precursor's carbon has no sink in the model's main runs, so any that stays shuts the face, and limits the growth by assumption. A lack of deposition by the precursor alone, or a window's upper end, is therefore no sign that it's stable. In the other limit, if its carbon can also become graphite with no barrier, which may be too easy, the precursor alone first goes on depositing at 300 °C in rev-vdW-DF2. Only bare C atoms and chains become graphite, so any other fragments can jam the face, and delay that by over 100 K. In rev-vdW-DF2 at 350 to 400 °C a dose converts or removes nearly all of the main solid in the one layer within reach, so with a deeper reach it might go on.", "rev-vdW-DF2": 0.0, "r²SCAN+rVV10": 0.0, "optB88-vdW": 0.0, "RPBE": 0.0}, {"member": "Ti(N(CH3)2)4", "note": "The precursor's carbon has no sink in the model's main runs, so any that stays shuts the face, and limits the growth by assumption. A lack of deposition by the precursor alone, or a window's upper end, is therefore no sign that it's stable. In the other limit, if its carbon can also become graphite with no barrier, which may be too easy, the precursor alone still stops up to 650 °C in rev-vdW-DF2. Other residues, or fragments that don't reach bare C, can still shut the face, so that is no sign of stability either. In rev-vdW-DF2 at 350 to 400 °C a dose converts or removes nearly all of the main solid in the one layer within reach, so with a deeper reach it might go on.", "rev-vdW-DF2": 0.0, "r²SCAN+rVV10": 0.0, "optB88-vdW": 0.0, "RPBE": 0.0}, {"member": "TiCl4", "note": "In rev-vdW-DF2 at 325 to 400 °C a dose converts or removes nearly all of the main solid in the one layer within reach, so with a deeper reach it might go on.", "rev-vdW-DF2": 0.0, "r²SCAN+rVV10": 0.0, "optB88-vdW": 0.0, "RPBE": 0.0}, {"member": "TiCpCl3", "note": "The precursor's carbon has no sink in the model's main runs, so any that stays shuts the face, and limits the growth by assumption. A lack of deposition by the precursor alone, or a window's upper end, is therefore no sign that it's stable. In the other limit, if its carbon can also become graphite with no barrier, which may be too easy, the precursor alone still stops up to 650 °C in rev-vdW-DF2. Other residues, or fragments that don't reach bare C, can still shut the face, so that is no sign of stability either. Up to 400 °C the film is etched as TiCl4 in only some functionals (275 to 400 °C in rev-vdW-DF2; 300 to 400 °C in optB88-vdW), so that may be their error. In rev-vdW-DF2 at 350 to 400 °C a dose converts or removes nearly all of the main solid in the one layer within reach, so with a deeper reach it might go on.", "rev-vdW-DF2": 0.0, "r²SCAN+rVV10": 0.0, "optB88-vdW": 0.0, "RPBE": 0.0}, {"member": "TiF4", "note": "TiF3 leaves as fast as its vapour pressure in the model allows at 375 to 475 °C in r²SCAN+rVV10; 325 to 375 °C in optB88-vdW. That rate is an upper bound, and the pressure can be several powers of ten off, so any etching, onset or end of growth there is unsure. In rev-vdW-DF2 at 300 and 350 to 400 °C a dose converts or removes nearly all of the main solid in the one layer within reach, so with a deeper reach it might go on.", "rev-vdW-DF2": 0.0, "r²SCAN+rVV10": 0.0, "optB88-vdW": 0.0, "RPBE": 0.0}, {"member": "TiI4", "note": "In rev-vdW-DF2 at 350 to 400 °C a dose converts or removes nearly all of the main solid in the one layer within reach, so with a deeper reach it might go on.", "rev-vdW-DF2": 0.0, "r²SCAN+rVV10": 0.0, "optB88-vdW": 0.0, "RPBE": 0.0}], "agreement": {"margin": 25.0, "all methods but RPBE": {"on_each_member's_sign": {"agree": 0, "disagree": 0, "too_close_to_tell": 10}, "on_each_pair's_order": {"agree": 0, "disagree": 0, "too_close_to_tell": 45}}, "all methods": {"on_each_member's_sign": {"agree": 0, "disagree": 0, "too_close_to_tell": 10}, "on_each_pair's_order": {"agree": 0, "disagree": 0, "too_close_to_tell": 45}}, "r²SCAN+rVV10 against rev-vdW-DF2": {"on_each_member's_sign": {"agree": 0, "disagree": 0, "too_close_to_tell": 10}, "on_each_pair's_order": {"agree": 0, "disagree": 0, "too_close_to_tell": 45}, "mean_difference": 0.0, "mean_absolute_difference_as_percent_of_the_mean_size": null, "mean_absolute_difference_in_changes_between_members_as_percent_of_their_mean_size": null}, "optB88-vdW against rev-vdW-DF2": {"on_each_member's_sign": {"agree": 0, "disagree": 0, "too_close_to_tell": 10}, "on_each_pair's_order": {"agree": 0, "disagree": 0, "too_close_to_tell": 45}, "mean_difference": 0.0, "mean_absolute_difference_as_percent_of_the_mean_size": null, "mean_absolute_difference_in_changes_between_members_as_percent_of_their_mean_size": null}, "RPBE against rev-vdW-DF2": {"on_each_member's_sign": {"agree": 0, "disagree": 0, "too_close_to_tell": 10}, "on_each_pair's_order": {"agree": 0, "disagree": 0, "too_close_to_tell": 45}, "mean_difference": 0.0, "mean_absolute_difference_as_percent_of_the_mean_size": null, "mean_absolute_difference_in_changes_between_members_as_percent_of_their_mean_size": null}}}]}